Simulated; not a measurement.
{"film": "amorphous Ga–Zn oxide (Ga:Zn = 5:1)", "defect": "one H in an oxygen vacancy", "series": "Single H atoms in oxygen vacancies in amorphous Ga–Zn oxide (Ga:Zn = 5:1), from site to site", "method": "Plane-wave PAW DFT in our DFT code, at the one k-point (¼, ¼, ¼) and at the film's own fixed lattice. r²SCAN found the structures, with the middle of a smooth cutoff at 330 eV in the searches and then at 540 eV. HSE06, DD-PBE0 and HISS are single points at those structures, at 510 eV. DD-PBE0 has 1/ε∞ = 0.309 of exact exchange, by the film's calculated ε∞, and HISS is a double range-separated hybrid. An even number of electrons was relaxed without spin, and then tested for a lower magnetic state in r²SCAN, but in the hybrids only at saddles with a narrow gap. \"HSE06, relaxed\" is no single point, but has each structure converged again in HSE06. At each charge DFT relaxed starting structures about the site, and for a full shell that stayed there a learned potential proposed more. The lowest form at the site was taken, which needn't be the lowest in the cell. Where hops were searched, it then settled, step by step, into any lower minimum that it reaches with its electrons kept, either over less than 0.2 eV or, if that minimum is no hop away, by a way no higher than its lowest hop. Values are for the settled form unless they say otherwise. Only forms with the H on metal were searched, and a hydroxyl beside trapped electrons may lie lower. Further electrons count as the defect's if a metal within 4.2 Å of the H has a good share of them, so their trap may be a new bond beside it. Some starts at −1 moved metals or an O by 1 to 3 Å to make room for one, and how fast such a form arises is unknown. The learned potential followed up only the first round of those starts, and only where that gave a new or lower form. A hop moves an O or H by over 1.5 Å to another site, or changes what an H is bonded to. It keeps any trapped electrons at every minimum and saddle on its way, and in r²SCAN has a barrier back of at least 0.15 eV. Its barrier is r²SCAN's highest saddle over the start, with no zero-point energy or correction for images. Where it has several, those within 0.1 eV of that one were tested too, and some lower ones, as where its prefactor is large. Its rate adds the waiting time over any of them that lengthens the wait by a quarter or more in some method. An untested one may still be the slowest. A rate is along that one way, and counts no time in any minimum but the start. A hop's end may fall further. A single hop may be undone, so these aren't the activation energies of diffusion. Climbing-image nudged elastic bands (NEBs) ran towards the likeliest neighbouring minima. A saddle was sought at each hump, and any that converged was relaxed down both sides, until saddles, or NEBs with no hump, joined the two ends, or a few rounds had run. The lowest hops found are given, with each sort of end in turn. Rates are from harmonic transition-state theory with quantum modes and no thermal expansion, times Skodje and Truhlar's tunnelling factor for a parabolic barrier. A prefactor is one saddle's rate divided by exp(−barrier/kT), so it includes the zero-point energy, which the barrier leaves out. Every method's rate has r²SCAN's prefactor, in which any other mode within 15 cm⁻¹ of zero counts as 15. The modes are the whole cell's, at the lower cutoff. Structures and charges are r²SCAN's. In, Ga and Zn count as bonded to O within 2.65, 2.35 and 2.5 Å, and to H within 2.45, 2.2 and 2.25. A bond to O is broken or made if it passes that by 0.15 Å on both sides. Coordinates are in Å from the O, the vacant site, the H or the middle of two H.", "film's_making": "The film is modelled by 8 cubic, periodic and stoichiometric cells of 174 atoms, with no surface and no hydrogen of their own. A learned potential cooled each from a melt, at 10 K/ps from 1,900 to 700 K, at no pressure. r²SCAN relaxed the cells to zero pressure, though a cube keeps a shear stress of about 1 GPa, and aged them: it put a vacancy (neutral, and +2) or a proton at each O, or a hydride beside each metal atom, relaxed, undid that and relaxed again, and kept any form that was over 0.04 eV lower with no O–O or metal–metal bond. A wider search can still find lower ones. A sputtered or ALD film isn't made so, and its structure may differ.", "known_errors": "At 34 sites r²SCAN's search was repeated with twice the effort and another seed. Of their 50 lowest barriers, 37 stayed within 0.05 eV. The rest moved by a median of 24%, and three several-fold, mostly as the defect began in another form. At the full cutoff and with opposite finite differences, 12 hops' r²SCAN prefactors moved by 0.08 of a decade (root mean square; 20%), but the harmonic approximation itself wasn't tested. Converged again in cells eight times as large, in r²SCAN at the lower cutoff, 61 barriers moved by 0.10 eV (root mean square; 12% of their mean), and most where the defect rearranges the film widely. Nine more had saddles whose filled level lay over r²SCAN's conduction edge or within 0.3 eV of it, and at least four of those ionised. Even with their electrons kept at the defect, the nine fell by 25% on average (17% in HSE06 at those structures), and two by over 75%. At the same structures, 31 r²SCAN barriers differed in VASP by 0.05 eV (root mean square; 6%). Against the RPA at the same structures, 36 barriers of defects with H were on average 12% lower in r²SCAN, and 7 to 8% in HSE06 and DD-PBE0, while HISS's scattered by 12%. For 24 of bare vacancies, the root mean square difference was 5% in HSE06 and DD-PBE0, 10% in r²SCAN and 14% in HISS.", "lab_check": "We found no measured barrier or rate that is known to be this defect's, so these values are unchecked. Models of films' anneals and transistors' drift that were built on like calculations have missed their tests against measurements.", "cell": {"atoms": "Ga60 Zn12 O102", "side_Å": 12.8, "film's_density_g/cm³": 5.2}, "site": "cell 8, site 161 (Ga2Zn), an O that was chosen at random, apart from its cell's others", "charges": [{"charge": "+1", "start": {"vacant_O_site_in_the_perfect_film": {"its_metals_(and_how_many_O_each_has)": "Ga at 1.84 Å (4 O), Ga at 1.86 Å (4 O), Zn at 2.03 Å (4 O)", "Bader_charge_e": -1.32, "electron's_potential_energy_over_the_mean_at_O_eV": 0.01}, "hydrogen_is": "H on metal", "hydrogen": [{"nearest_O_Å": 2.654, "its_metals": "Ga at 1.70 Å (3 O), Ga at 1.74 Å (3 O)", "Bader_charge_e": -0.49}]}, "search": "36 relaxations at neighbouring places, 34 NEBs and 43 saddles", "hops": [{"hop": "the O about the H rearrange", "saddles_on_the_way": 2, "H_moves_Å": [1.22], "film's_change": {"furthest_move": "O by 1.98 Å", "move_over_0.5_Å": "5 O, 2 Zn and 2 Ga", "bonds_broken": "2 Ga–O and 1 Zn–O", "bonds_made": "2 Ga–O and 1 Zn–O"}, "saddle": {"its_unstable_mode_moves_most": "O", "hydrogen": [{"nearest_O_Å": 2.704, "its_metals": "Ga at 1.63 Å (3 O), Zn at 1.96 Å (3 O)", "Bader_charge_e": -0.45}], "moving_O's_metals": "Ga at 1.79 Å (3 O), Ga at 1.86 Å (5 O)", "atoms_within_3.5_Å_of_the_moving_O_xyz": "O 0.00 0.00 0.00; Ga -1.58 -0.71 -0.42; Ga 1.14 1.07 -0.99; O 0.12 2.53 -0.29; O 2.57 0.61 0.25; Ga 2.21 -1.19 0.87; Ga -1.20 2.20 0.90; O -1.81 -1.75 1.09; O 1.34 -0.35 -2.38; H -2.76 0.40 -0.58; O 1.02 -1.61 2.21; O -1.55 -1.78 -1.93; O -1.73 1.21 2.34; O 2.26 -2.35 -0.59; Ga -0.14 -1.31 -3.08; Ga -2.49 -0.54 2.25; Zn -0.35 -2.99 1.64", "imaginary_wavenumber_cm⁻¹": 132}, "end": {"hydrogen_is": "H on metal", "hydrogen": [{"nearest_O_Å": 2.491, "its_metals": "Ga at 1.60 Å (3 O), Zn at 1.72 Å (3 O)", "Bader_charge_e": -0.42}]}, "end_over_the_start_eV": {"r²SCAN": -0.02, "HSE06": -0.07, "DD-PBE0": -0.05, "HISS": -0.07, "HSE06, relaxed": -0.07}, "barrier_eV": {"r²SCAN": 0.61, "HSE06": 0.6, "DD-PBE0": 0.63, "HISS": 0.66, "HSE06, relaxed": 0.59}, "barrier's_range_across_methods": {"eV": 0.07, "percent_of_their_mean": 11}, "repeats": [{"method": "Exact exchange with RPA correlation in our DFT code, on r²SCAN's orbitals, with a screening cutoff of 200 eV and at the same k-point and structures. The program warns of so coarse a mesh, but in one InGaZnO₄ cell a 2×2×2 one moved a level and two barriers by under 0.01 eV (about 1% of a barrier).", "barrier_eV": 0.65}], "zero-point_change_eV": -0.04, "rates": {"100 °C": {"prefactor_THz": 29.0, "log10_of_the_rate_per_second": {"r²SCAN": 5.2, "HSE06": 5.4, "DD-PBE0": 4.9, "HISS": 4.5, "HSE06, relaxed": 5.4}, "range_in_decades": 0.9, "H's_rate_over_D's": 1.1}, "250 °C": {"prefactor_THz": 24.0, "log10_of_the_rate_per_second": {"r²SCAN": 7.5, "HSE06": 7.6, "DD-PBE0": 7.3, "HISS": 7.0, "HSE06, relaxed": 7.7}, "range_in_decades": 0.7, "H's_rate_over_D's": 1.1}, "400 °C": {"prefactor_THz": 23.0, "log10_of_the_rate_per_second": {"r²SCAN": 8.8, "HSE06": 8.9, "DD-PBE0": 8.6, "HISS": 8.4, "HSE06, relaxed": 8.9}, "range_in_decades": 0.5, "H's_rate_over_D's": 1.0}}}, {"hop": "from H on metal to a hydroxyl", "saddles_on_the_way": 1, "H_moves_Å": [2.87], "film's_change": {"furthest_move": "O by 0.76 Å", "move_over_0.5_Å": "1 O", "bonds_broken": "1 Ga–O"}, "saddle": {"its_unstable_mode_moves_most": "H", "hydrogen": [{"nearest_O_Å": 1.445, "next_O_Å": 2.54, "between_those_O_Å": 2.79, "nearest_O's_metals": "Ga at 1.84 Å (4 O), Ga at 1.88 Å (4 O)", "its_metals": "Ga at 1.95 Å (3 O), Ga at 2.05 Å (3 O), Ga at 2.19 Å (4 O)", "Bader_charge_e": -0.02}], "atoms_within_3.5_Å_of_the_moving_H_xyz": "H 0.00 0.00 0.00; O -0.89 -0.42 1.06; Ga 1.27 1.48 0.07; Ga 1.65 -1.03 -0.67; Ga 0.70 -0.77 1.93; O 1.34 1.02 1.91; O 1.36 -2.05 0.81; O -1.32 -1.99 -1.36; Zn -1.89 -0.28 -2.10; O 0.18 2.88 -0.47; O 1.41 -1.84 -2.31; Ga -2.34 -0.75 2.20", "imaginary_wavenumber_cm⁻¹": 1317}, "end": {"hydrogen_is": "a hydroxyl", "hydrogen": [{"nearest_O_Å": 0.967, "next_O_Å": 2.43, "between_those_O_Å": 2.62, "nearest_O's_metals": "Ga at 1.88 Å (4 O), Ga at 1.97 Å (5 O)", "Bader_charge_e": 0.6}], "trapped_electrons": {"of_the_highest_filled_level": "Ga with 3 O has 20% (and gains 0.63 e), Ga with 3 O has 19% (and gains 0.60 e)", "closest_of_those_metals": "Ga–Ga at 2.41 Å, against 2.95 in the perfect film"}}, "end_over_the_start_eV": {"r²SCAN": -0.2, "HSE06": -0.28, "DD-PBE0": -0.26, "HISS": -0.24, "HSE06, relaxed": -0.29}, "barrier_eV": {"r²SCAN": 1.62, "HSE06": 1.63, "DD-PBE0": 1.71, "HISS": 1.83, "HSE06, relaxed": 1.63}, "barrier's_range_across_methods": {"eV": 0.22, "percent_of_their_mean": 13}, "zero-point_change_eV": -0.1, "rates": {"100 °C": {"prefactor_THz": 1800.0, "log10_of_the_rate_per_second": {"r²SCAN": -6.6, "HSE06": -6.7, "DD-PBE0": -7.8, "HISS": -9.5, "HSE06, relaxed": -6.8}, "range_in_decades": 2.9, "H's_rate_over_D's": 4.8}, "250 °C": {"prefactor_THz": 450.0, "log10_of_the_rate_per_second": {"r²SCAN": -0.9, "HSE06": -1.0, "DD-PBE0": -1.8, "HISS": -3.0, "HSE06, relaxed": -1.0}, "range_in_decades": 2.1, "H's_rate_over_D's": 2.4}, "400 °C": {"prefactor_THz": 270.0, "log10_of_the_rate_per_second": {"r²SCAN": 2.3, "HSE06": 2.2, "DD-PBE0": 1.6, "HISS": 0.7, "HSE06, relaxed": 2.2}, "range_in_decades": 1.6, "H's_rate_over_D's": 1.9}}}, {"hop": "from H on metal to a hydroxyl", "saddles_on_the_way": 1, "H_moves_Å": [2.37], "film's_change": {"furthest_move": "Ga by 0.37 Å", "bonds_broken": "2 Ga–O"}, "saddle": {"its_unstable_mode_moves_most": "H", "hydrogen": [{"nearest_O_Å": 1.504, "its_metals": "Ga at 1.87 Å (3 O), Ga at 2.18 Å (3 O)", "Bader_charge_e": 0.01}], "atoms_within_3.5_Å_of_the_moving_H_xyz": "H 0.00 0.00 0.00; O 0.46 0.10 -1.43; Ga 0.18 -1.45 1.17; Ga -0.29 0.98 1.93; Ga -1.06 0.96 -2.04; O -0.07 -2.53 -0.33; O 1.41 1.56 1.58; O 1.95 -1.14 1.45; Ga 2.67 0.44 0.73; Ga 1.34 -2.25 -1.49; O 2.71 -1.10 -1.02; O -1.43 2.34 1.47; O -2.61 0.01 -1.70; O -0.96 2.73 -1.39; Ga 2.26 0.51 -2.24", "imaginary_wavenumber_cm⁻¹": 1280}, "end": {"hydrogen_is": "a hydroxyl", "hydrogen": [{"nearest_O_Å": 0.971, "next_O_Å": 2.54, "between_those_O_Å": 2.62, "nearest_O's_metals": "Ga at 1.89 Å (4 O), Ga at 2.04 Å (5 O)", "Bader_charge_e": 0.55}], "trapped_electrons": {"of_the_highest_filled_level": "Ga with 3 O has 19% (and gains 0.63 e), Ga with 3 O has 17% (and gains 0.60 e)", "closest_of_those_metals": "Ga–Ga at 2.42 Å, against 2.95 in the perfect film"}}, "end_over_the_start_eV": {"r²SCAN": 0.52, "HSE06": 0.42, "DD-PBE0": 0.42, "HISS": 0.39, "HSE06, relaxed": 0.42}, "barrier_eV": {"r²SCAN": 1.77, "HSE06": 1.81, "DD-PBE0": 1.88, "HISS": 1.97, "HSE06, relaxed": 1.8}, "barrier's_range_across_methods": {"eV": 0.2, "percent_of_their_mean": 11}, "zero-point_change_eV": -0.08, "rates": {"100 °C": {"prefactor_THz": 820.0, "log10_of_the_rate_per_second": {"r²SCAN": -8.9, "HSE06": -9.5, "DD-PBE0": -10.5, "HISS": -11.7, "HSE06, relaxed": -9.4}, "range_in_decades": 2.7, "H's_rate_over_D's": 4.4}, "250 °C": {"prefactor_THz": 260.0, "log10_of_the_rate_per_second": {"r²SCAN": -2.6, "HSE06": -3.0, "DD-PBE0": -3.7, "HISS": -4.6, "HSE06, relaxed": -2.9}, "range_in_decades": 1.9, "H's_rate_over_D's": 2.3}, "400 °C": {"prefactor_THz": 170.0, "log10_of_the_rate_per_second": {"r²SCAN": 1.0, "HSE06": 0.7, "DD-PBE0": 0.2, "HISS": -0.5, "HSE06, relaxed": 0.7}, "range_in_decades": 1.5, "H's_rate_over_D's": 1.9}}}]}], "note_on_the_runs": "A run of rough relaxations has up to four, with the time of all and the steps of the longest.", "run_times": ["rough r²SCAN relaxations of a search, in our DFT code, 9 runs (174 atoms): 474 to 2,232 s each on 4 vCPUs (AMD EPYC, Intel Xeon).", "rough r²SCAN bands, with their saddles and descents, in our DFT code, 16 runs (174 atoms): 419 to 4,574 s each on 4 vCPUs (AMD EPYC, Intel Xeon).", "rough r²SCAN bands, with their saddles and descents, in our DFT code, 14 runs (174 atoms): 311 to 2,454 s each on 8 vCPUs (AMD EPYC, AMD EPYC 9755, Intel Xeon).", "rough r²SCAN bands, with their saddles and descents, in our DFT code, 4 runs (174 atoms): 35 to 102 s each on one H100.", "r²SCAN saddle search and single point, in our DFT code, 3 runs (174 atoms): 13 to 18 s each on one H100.", "single points in HSE06, DD-PBE0, HISS, with the search for lower states, in our DFT code, 6 runs (174 atoms): 37 to 41 s each on one H100.", "HSE06 saddle search and single point, in our DFT code, 3 runs (174 atoms): 26 to 31 s each on one H100.", "r²SCAN relaxation and single point, in our DFT code, 3 runs (174 atoms): 13 s each on one H100.", "HSE06 relaxation and single point, in our DFT code, 3 runs (174 atoms): 21 to 32 s each on one H100.", "the whole cell's rough r²SCAN force constants, by finite differences, in our DFT code, 4 runs (174 atoms): 169 to 247 s each on one H100.", "single point with r²SCAN, then the RPA, in our DFT code, 2 runs (174 atoms): 87 to 89 s each on one H100."]}